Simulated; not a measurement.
{"material": "Fm-3m MgS(100) on Fm-3m GeTe(100)", "family": "junctions of semiconductors and insulators", "design": {"substrate": "GeTe Fm-3m", "film": "MgS", "fit": 1}, "method": "One abrupt interface between two stoichiometric slabs in vacuum, at 0 K, with the film strained to the substrate. Indices are on the axes of each space group's standard setting. Each crystal was relaxed beforehand in r²SCAN+rVV10 in VASP. The learned potential PET-MAD ranked its faces and endings, and with D3 chose the arrangement, and but for magnetic metals and some other magnets set the film's thinning and inner displacements and each slab's far face, which DFT holds as they are. r²SCAN+rVV10 in our DFT code (PAW, 480 eV, dipole correction) relaxed up to 6 Å on each side of the interface, and the same atoms of each slab alone, for up to three pairs of endings. The values are those of the pair with the highest work of separation less the cost of its two cuts, which is the potential's less what the bare slabs gain in DFT. Band edges are those of the unstrained bulk crystals in HSE06, plus any spin–orbit shift from r²SCAN in VASP, lined up by the atoms' potentials in each slab's middle, and followed to the interface along any field there.", "check_against_measurements": {"summary": "The valence offsets were compared with published measurements on 103 pairs, whatever face was measured, and the conduction offsets on 40, many of them derived from measured gaps. They were 0.91 and 0.93 eV off (root mean square). Half of the valence offsets were within 0.38 eV, but 19 missed by over 1 eV, and the worst by 3.9 eV. Sorted afterwards, those with a face that is said to be made neutral by a partly filled plane, or with a warning of a field, did no better than predicting no change, and those with a gap of over 6 eV were about 1.2 eV off. The work and the dipole are unchecked. About a fifth of the library was added after this comparison: most of its magnets, ordered alloys and semimetals, every crystal of over 24 atoms, and those with Pr, Nd or a noble gas.", "properties": {"valence offset": {"bar": "missed, with a mean error in a change of 0.92 eV, against a bar of 0.35 and 1.76 for predicting no change", "least_change_taken_as_resolved": "0.95 eV"}, "conduction offset": {"bar": "missed, with a mean error in a change of 0.70 eV, against a bar of 0.35 and 1.42 for predicting no change", "least_change_taken_as_resolved": "0.95 eV"}}}, "known_limit": "Our DFT code often warns that a k-mesh, which is shifted off Γ, lacks the crystal's symmetry. For 107 bulk crystals with that warning, the HSE06 gaps were within 0.1 eV of VASP's. Its effect on the slabs is untested.", "warnings": ["Spin–orbit coupling may close or invert GeTe's gap, which these edges don't allow for, so they may be out by a few tenths of an eV.", "Nothing tests how far the two crystals would react in time, or whether this interface could be grown. Other faces, endings or oxygen contents can give very different values."], "substrate": {"formula": "GeTe", "space_group": "Fm-3m", "lattice_lengths_A": [5.945, 5.945, 5.945], "face": "(100)", "cells_in_the_ending": 1, "outer_planes_before_relaxing": "GeTe, GeTe at 3.0 Å", "on_the_relaxed_bare_face": "each element's outermost atom lies at a depth of 0.0 Å for Te and 0.2 Å for Ge", "hse06_gap_eV": 0.28, "r2scan_rvv10_gap_without_spin_orbit_coupling_eV": 0.12, "spin_orbit_coupling_included": true, "bare_ionisation_energy_eV": 4.28, "bare_electron_affinity_eV": 4.0}, "film": {"formula": "MgS", "space_group": "Fm-3m", "lattice_lengths_A": [5.18, 5.18, 5.18], "face": "(100)", "cells_in_the_ending": 1, "outer_planes_before_relaxing": "MgS, MgS at 2.6 Å", "on_the_relaxed_bare_face": "each element's outermost atom lies at a depth of 0.0 Å for S and 0.2 Å for Mg", "note": "The lattice lengths are the unstrained crystal's, and the bare levels the strained film's.", "hse06_gap_eV": 3.83, "r2scan_rvv10_gap_without_spin_orbit_coupling_eV": 3.46, "spin_orbit_coupling_included": false, "bare_ionisation_energy_eV": 5.91, "bare_electron_affinity_eV": 2.08}, "fit": "5 cells of MgS(100) on 4 of GeTe(100), with [031] along [011], in 70.7 Å² and 134 atoms; the film is strained by +2.6% and +2.6% in the plane and −1.3% along its normal", "values": {"valence_offset_eV": -1.9, "conduction_offset_eV": 1.65, "work_of_separation_J_per_m2": 0.36, "shortest_distance_across_A": 3.16, "interface_dipole_eV": -0.27, "alignment": "straddling (type I), with the lower conduction edge in GeTe and the higher valence edge in GeTe"}, "standard_errors": {}, "definitions": {"valence_offset_eV": "The film's valence edge less the substrate's.", "conduction_offset_eV": "The film's conduction edge less the substrate's.", "work_of_separation_J_per_m2": "The energy to part the interface into two relaxed slabs, with the film still strained.", "shortest_distance_across_A": "The shortest distance between an atom of the substrate and one of the film.", "interface_dipole_eV": "How far joining raises the film's levels against the substrate's, from where a common vacuum level puts them."}, "search": ["the learned potential PET-MAD, with D3's dispersion, relaxed 32 placings, and has a work of separation of 0.35 J/m² for this one", "GeTe ends, before relaxing and in one cell of its face, in GeTe, GeTe at 3.0 Å", "MgS ends, before relaxing and in one cell of its face, in MgS, MgS at 2.6 Å"], "other_endings": [], "bonding": "shortest distance across 3.16 Å (S–Ge, the film's atom first); contacts within 1.17 times their covalent radii and 0.7 Å of both atoms' shortest: none", "structure": {"cell_A": [[8.407, 0.0, 0.0], [0.0, 8.407, 0.0], [0.0, 0.0, 53.76]], "symbols": "Ge Te Ge Te Ge Te Ge Te Ge Te Ge Te Ge Te Ge Te Ge Te Ge Te Ge Te Ge Te Ge Te Ge Te Ge Te Ge Te Ge Te Ge Te Ge Te Ge Te Ge Te Ge Te Ge Te Ge Te Ge Te Ge Te Ge Te Ge Te Ge Te Ge Te Ge Te Ge Te Mg S Mg S Mg S Mg S Mg S Mg S Mg S Mg S Mg S Mg S Mg S Mg S Mg S Mg S Mg S Mg S Mg S Mg S Mg S Mg S Mg S Mg S Mg S Mg S Mg S Mg S Mg S Mg S Mg S Mg S Mg S Mg S Mg S Mg S Mg S", "substrate_atoms": 64, "positions_from_the_learned_potential_A": [[2.1, 2.27, 7.33], [0.0, 8.29, 7.16], [8.4, 0.09, 9.99], [2.1, 2.0, 10.11], [2.1, 2.1, 13.13], [0.0, 0.0, 13.13], [0.0, 0.0, 16.11], [2.1, 2.1, 16.11], [2.1, 2.1, 19.08], [0.0, 0.0, 19.08], [0.0, 0.0, 22.05], [2.1, 2.1, 22.05], [2.13, 2.2, 25.12], [8.4, 8.29, 25.24], [0.01, 0.21, 28.01], [2.15, 2.0, 27.96], [2.1, 6.47, 7.33], [0.0, 4.08, 7.16], [8.4, 4.3, 9.99], [2.1, 6.2, 10.11], [2.1, 6.31, 13.13], [0.0, 4.2, 13.13], [0.0, 4.2, 16.11], [2.1, 6.31, 16.11], [2.1, 6.31, 19.08], [0.0, 4.2, 19.08], [0.0, 4.2, 22.05], [2.1, 6.31, 22.05], [2.1, 6.35, 25.16], [8.4, 4.11, 25.08], [8.39, 4.38, 27.85], [2.09, 6.18, 27.98], [6.31, 2.27, 7.33], [4.2, 8.29, 7.16], [4.2, 0.09, 9.99], [6.31, 2.0, 10.11], [6.31, 2.1, 13.13], [4.2, 0.0, 13.13], [4.2, 0.0, 16.11], [6.31, 2.1, 16.11], [6.31, 2.1, 19.08], [4.2, 0.0, 19.08], [4.2, 0.0, 22.05], [6.31, 2.1, 22.05], [6.28, 2.22, 25.13], [4.19, 8.31, 25.08], [4.23, 0.16, 27.85], [6.3, 2.05, 27.95], [6.31, 6.47, 7.33], [4.2, 4.08, 7.16], [4.2, 4.3, 9.99], [6.31, 6.2, 10.11], [6.31, 6.31, 13.13], [4.2, 4.2, 13.13], [4.2, 4.2, 16.11], [6.31, 6.31, 16.11], [6.31, 6.31, 19.08], [4.2, 4.2, 19.08], [4.2, 4.2, 22.05], [6.31, 6.31, 22.05], [6.26, 6.37, 25.18], [4.2, 4.11, 25.03], [4.18, 4.32, 28.17], [6.27, 6.21, 27.97], [3.31, 1.59, 46.43], [4.15, 4.11, 46.6], [4.15, 4.11, 44.02], [6.67, 3.27, 43.95], [4.99, 6.64, 41.42], [4.15, 4.11, 41.42], [4.15, 4.11, 38.86], [1.63, 4.95, 38.86], [4.99, 6.64, 36.31], [4.15, 4.11, 36.31], [4.15, 4.12, 33.78], [4.98, 6.6, 33.75], [5.04, 6.67, 31.26], [4.16, 4.14, 30.89], [4.99, 6.64, 46.43], [5.83, 0.75, 46.6], [5.84, 0.75, 44.02], [8.35, 8.31, 43.95], [6.67, 3.27, 41.42], [5.83, 0.75, 41.42], [5.83, 0.75, 38.86], [3.31, 1.59, 38.86], [6.67, 3.27, 36.31], [5.83, 0.75, 36.31], [5.83, 0.75, 33.74], [6.63, 3.28, 33.74], [6.7, 3.21, 31.24], [5.81, 0.72, 31.18], [8.35, 8.32, 46.43], [0.79, 2.43, 46.6], [0.79, 2.43, 44.02], [3.31, 1.59, 43.95], [1.63, 4.95, 41.42], [0.79, 2.43, 41.42], [0.79, 2.43, 38.86], [6.67, 3.27, 38.86], [1.63, 4.95, 36.31], [0.79, 2.43, 36.31], [0.78, 2.43, 33.74], [1.67, 4.94, 33.75], [1.6, 5.01, 31.27], [0.75, 2.44, 31.19], [1.63, 4.96, 46.43], [2.47, 7.47, 46.6], [2.47, 7.48, 44.02], [4.99, 6.63, 43.95], [3.31, 1.59, 41.42], [2.47, 7.48, 41.42], [2.47, 7.48, 38.86], [8.35, 8.32, 38.86], [3.31, 1.59, 36.31], [2.47, 7.48, 36.31], [2.47, 7.49, 33.74], [3.32, 1.64, 33.74], [3.24, 1.56, 31.25], [2.48, 7.5, 31.2], [6.67, 3.27, 46.43], [7.51, 5.79, 46.6], [7.52, 5.8, 44.02], [1.63, 4.95, 43.95], [8.35, 8.32, 41.42], [7.51, 5.8, 41.42], [7.51, 5.8, 38.86], [4.99, 6.64, 38.86], [8.35, 8.32, 36.31], [7.51, 5.8, 36.31], [7.52, 5.79, 33.74], [8.35, 8.31, 33.77], [8.36, 8.3, 31.28], [7.55, 5.77, 31.19]], "relaxed_positions_A": [[2.1, 2.27, 7.33], [0.0, 8.29, 7.16], [8.4, 0.09, 9.99], [2.1, 2.0, 10.11], [2.1, 2.1, 13.13], [0.0, 0.0, 13.13], [0.0, 0.0, 16.11], [2.1, 2.1, 16.11], [2.1, 2.1, 19.08], [0.0, 0.0, 19.08], [0.0, 0.0, 22.05], [2.1, 2.1, 22.05], [2.13, 2.21, 25.14], [8.41, 8.35, 25.18], [0.02, 0.24, 27.93], [2.15, 2.07, 27.96], [2.1, 6.47, 7.33], [0.0, 4.08, 7.16], [8.4, 4.3, 9.99], [2.1, 6.2, 10.11], [2.1, 6.31, 13.13], [0.0, 4.2, 13.13], [0.0, 4.2, 16.11], [2.1, 6.31, 16.11], [2.1, 6.31, 19.08], [0.0, 4.2, 19.08], [0.0, 4.2, 22.05], [2.1, 6.31, 22.05], [2.09, 6.39, 25.17], [8.41, 4.16, 25.06], [8.39, 4.4, 27.82], [2.1, 6.24, 27.97], [6.31, 2.27, 7.33], [4.2, 8.29, 7.16], [4.2, 0.09, 9.99], [6.31, 2.0, 10.11], [6.31, 2.1, 13.13], [4.2, 0.0, 13.13], [4.2, 0.0, 16.11], [6.31, 2.1, 16.11], [6.31, 2.1, 19.08], [4.2, 0.0, 19.08], [4.2, 0.0, 22.05], [6.31, 2.1, 22.05], [6.3, 2.24, 25.15], [4.2, 8.36, 25.06], [4.23, 0.19, 27.82], [6.31, 2.11, 27.96], [6.31, 6.47, 7.33], [4.2, 4.08, 7.16], [4.2, 4.3, 9.99], [6.31, 6.2, 10.11], [6.31, 6.31, 13.13], [4.2, 4.2, 13.13], [4.2, 4.2, 16.11], [6.31, 6.31, 16.11], [6.31, 6.31, 19.08], [4.2, 4.2, 19.08], [4.2, 4.2, 22.05], [6.31, 6.31, 22.05], [6.28, 6.42, 25.18], [4.21, 4.16, 25.04], [4.19, 4.37, 27.9], [6.27, 6.27, 27.97], [3.31, 1.59, 46.47], [4.15, 4.11, 46.65], [4.15, 4.11, 44.07], [6.67, 3.27, 44.0], [4.99, 6.63, 41.47], [4.15, 4.11, 41.47], [4.15, 4.11, 38.91], [1.63, 4.95, 38.91], [4.99, 6.63, 36.35], [4.15, 4.11, 36.35], [4.15, 4.12, 33.77], [4.99, 6.61, 33.8], [5.01, 6.65, 31.31], [4.15, 4.13, 31.05], [4.99, 6.63, 46.47], [5.83, 0.75, 46.65], [5.83, 0.75, 44.07], [8.35, 8.31, 44.0], [6.67, 3.27, 41.47], [5.83, 0.75, 41.47], [5.83, 0.75, 38.91], [3.31, 1.59, 38.91], [6.67, 3.27, 36.35], [5.83, 0.75, 36.35], [5.82, 0.74, 33.77], [6.64, 3.27, 33.8], [6.68, 3.24, 31.29], [5.81, 0.71, 31.21], [8.35, 8.32, 46.47], [0.78, 2.43, 46.65], [0.79, 2.43, 44.07], [3.31, 1.59, 44.0], [1.63, 4.95, 41.47], [0.78, 2.43, 41.47], [0.78, 2.43, 38.91], [6.67, 3.27, 38.91], [1.63, 4.95, 36.35], [0.78, 2.43, 36.35], [0.77, 2.43, 33.77], [1.65, 4.95, 33.8], [1.63, 4.98, 31.32], [0.74, 2.43, 31.22], [1.63, 4.95, 46.47], [2.47, 7.47, 46.65], [2.47, 7.47, 44.07], [4.99, 6.63, 44.0], [3.31, 1.59, 41.47], [2.47, 7.47, 41.47], [2.47, 7.47, 38.91], [8.35, 8.32, 38.91], [3.31, 1.59, 36.35], [2.47, 7.47, 36.35], [2.47, 7.49, 33.78], [3.31, 1.62, 33.8], [3.27, 1.59, 31.31], [2.48, 7.52, 31.23], [6.67, 3.27, 46.47], [7.51, 5.79, 46.65], [7.51, 5.79, 44.07], [1.62, 4.95, 44.0], [8.35, 8.32, 41.47], [7.51, 5.79, 41.47], [7.51, 5.79, 38.91], [4.99, 6.63, 38.91], [8.35, 8.32, 36.35], [7.51, 5.79, 36.35], [7.52, 5.78, 33.77], [8.35, 8.31, 33.82], [8.36, 8.3, 31.34], [7.56, 5.77, 31.21]], "largest_force_eV_per_A": 0.073}, "run_times": ["structure search with the learned potential PET-MAD and D3 (134 atoms): 240 s on 16 vCPUs (AMD EPYC).", "r²SCAN+rVV10 potentials and edges of a bulk crystal in our DFT code, 2 runs (2 atoms): 3 s each on 16 vCPUs (AMD EPYC).", "HSE06 band edges of a bulk crystal in our DFT code, 2 runs (2 atoms): 4 to 5 s each on 16 vCPUs (AMD EPYC).", "r²SCAN+rVV10 relaxation of a slab in our DFT code, 3 runs (64 to 134 atoms): 20 to 235 s each on 16 vCPUs (Intel Xeon).", "r²SCAN+rVV10 single point of a slab in our DFT code, 3 runs (64 to 134 atoms): 96 to 376 s each on 16 vCPUs (Intel Xeon)."]}